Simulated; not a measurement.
{"series": "Adsorption of SiCl4 on α-Al₂O₃(1-102)", "what_changes": "how the surface is ended", "about": "These values are gathered from the members' own records, and the series may have further members that aren't given here. A pair of members is compared in the methods that have both. The methods disagree on it if two put it in opposite orders, each by more than any stated margin, and it's otherwise too close to tell if one is within that margin. Signs are counted likewise. A percentage is null where the mean size is within the margin. Agreement between methods doesn't show that they're right.", "quantities": [{"quantity": "adsorption energy, in eV", "methods_and_checks": ["Plane-wave PAW DFT, with one adsorbate in a periodic slab's cell. A learned potential proposed the poses, r²SCAN+rVV10 relaxed the best, and the other functionals took its lowest structure, which they relaxed again on metals and left as it was elsewhere, so another form may be lower in them. Each value is for the lowest structure found in which the adsorbate stays whole, counted from the clean slab and the free adsorbate, and is negative for binding. A member that reacted in every start, or in effect in its lowest structure, is missing. Reactions weren't searched for and no barrier was calculated, so a member with no remark on a lower product may be only metastable too. Members can also differ in their cell, as each one's coverage shows, and unlike surfaces in their slab's thickness and in how fully they're ended."], "members": [{"member": "bare α-Al₂O₃(1-102)", "note": "0.8 per nm²; Si bonded to the surface's O at 1.66 Å, with 1 Al–O bond of the slab opened; its class is unchecked against measurements", "r²SCAN+rVV10": -1.97, "rev-vdW-DF2": -1.75, "RPBE-D3": -1.68, "HSE06-D3": -2.24, "ωB97M-V": -2.08}, {"member": "fluorinated α-Al₂O₃(1-102), with 8.2 terminal F and 8.2 bridging F per nm²", "note": "0.8 per nm²; Cl bonded to the surface's Al at 2.35 Å, reaching below the outermost atoms; counted from another form of the clean slab, 0.12 eV below its first in r²SCAN+rVV10; counted from a metastable form of the clean slab; the search also met a lower product of a reaction, at -1.90 eV in r²SCAN+rVV10; its class is unchecked against measurements", "r²SCAN+rVV10": -1.33, "rev-vdW-DF2": -1.13, "RPBE-D3": -1.0, "HSE06-D3": -1.42, "ωB97M-V": -1.34}, {"member": "hydroxylated α-Al₂O₃(1-102), with 4.1 terminal OH and 4.1 bridging OH per nm²", "note": "0.8 per nm²; Si bonded to the surface's O at 1.66 Å, hydrogen-bonded; counted from a metastable form of the clean slab; the search also met a lower product of a reaction, at -1.88 eV in r²SCAN+rVV10; its class is unchecked against measurements", "r²SCAN+rVV10": -1.21, "rev-vdW-DF2": -0.98, "RPBE-D3": -0.83, "HSE06-D3": -1.35, "ωB97M-V": -1.28}], "agreement": {"margin": 0.05, "all methods": {"on_each_member's_sign": {"agree": 3, "disagree": 0}, "on_each_pair's_order": {"agree": 3, "disagree": 0}}, "rev-vdW-DF2 against r²SCAN+rVV10": {"on_each_member's_sign": {"agree": 3, "disagree": 0}, "on_each_pair's_order": {"agree": 3, "disagree": 0}, "mean_difference": 0.217, "mean_absolute_difference_as_percent_of_the_mean_size": 14.4, "mean_absolute_difference_in_changes_between_members_as_percent_of_their_mean_size": 3.9}, "RPBE-D3 against r²SCAN+rVV10": {"on_each_member's_sign": {"agree": 3, "disagree": 0}, "on_each_pair's_order": {"agree": 3, "disagree": 0}, "mean_difference": 0.333, "mean_absolute_difference_as_percent_of_the_mean_size": 22.2, "mean_absolute_difference_in_changes_between_members_as_percent_of_their_mean_size": 11.8}, "HSE06-D3 against r²SCAN+rVV10": {"on_each_member's_sign": {"agree": 3, "disagree": 0}, "on_each_pair's_order": {"agree": 3, "disagree": 0}, "mean_difference": -0.167, "mean_absolute_difference_as_percent_of_the_mean_size": 11.1, "mean_absolute_difference_in_changes_between_members_as_percent_of_their_mean_size": 23.7}, "ωB97M-V against r²SCAN+rVV10": {"on_each_member's_sign": {"agree": 3, "disagree": 0}, "on_each_pair's_order": {"agree": 3, "disagree": 0}, "mean_difference": -0.0633, "mean_absolute_difference_as_percent_of_the_mean_size": 4.2, "mean_absolute_difference_in_changes_between_members_as_percent_of_their_mean_size": 13.2}}}]}